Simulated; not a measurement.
{"property": "nucleation of a metal on a surface: a small cluster, flat against heaped", "metal": "Pd", "atoms": 5, "substrate": "bare tetragonal W₂N(001), of the β-Mo₂N type", "series": ["Pd clusters on bare tetragonal W₂N(001), of the β-Mo₂N type, by the number of atoms", "Clusters of 5 atoms on bare tetragonal W₂N(001), of the β-Mo₂N type, by the metal", "Clusters of 5 Pd atoms, by the substrate"], "slab": "The slab was cut from the bulk crystal, with 4 atomic layers. The lowest 2 are held at the bulk's places. Its cell has 96 atoms. This ordered crystal is a model of the cubic phase, whose N atoms are disordered. So a structure in which the slab's atoms have moved far can count some of that gain as binding.", "method": "Plane-wave PAW DFT, with a dipole correction, a 3×3 k-mesh and 0.15 eV of Gaussian smearing, from which the energies are extrapolated to none. PBEsol (cutoff 510 eV) chose the structures. r²SCAN+rVV10 (510 eV) and RPBE (510 eV) relaxed those again wherever they give a value, with no wider search. All are on r²SCAN+rVV10's lattice. In the DFT code each final energy had a search for lower electronic states with collinear spins, which doesn't try every magnetic order. There is no spin–orbit, zero-point or thermal term, and no vibrations were calculated. The free atom is in each method's lowest state, which needn't be the real atom's.", "search": "The learned potentials PET-MAD-S v1.6.0 and PET-OMat-S v1.0.0 (with D3) and a third one relaxed 470 random, grown and altered starts, and any that split or came within 4.3 Å of its periodic image was dropped. PBEsol at 450 eV on a 2×2 k-mesh shifted off Γ began to relax 22 of their low structures, and went on with 5, of which 2 had the full settings. A potential also chose some of the relaxations' steps, but every structure here ends on DFT's own forces (at most 0.06 eV/Å, or 0.08 in the other relaxed methods).", "definitions": "A cluster is heaped if an atom sits on top of others, or stands over 1.2 Å above one and clearly further from the slab, so an upright one counts. Any other is called flat, and can be tilted, puckered or even three-dimensional. Either may be a saddle. One under which a bond of the slab has parted counts apart, as reacted. Reactions, alloying and defects weren't searched for. But for their difference, the energies are of the lower of flat and heaped, and a positive binding is a gain.", "known_errors": "This method missed our own marks against measurements. In r²SCAN+rVV10, dimers' binding on metals had a median error of 47% (0.09 eV; always guessing the measured median gives 34%), too strong in 6 of 14, with the right sign in 10 of 11 changes over 0.1 eV. Lone atoms' binding, nearly all on metals, had a median error of 26% (0.53 eV; always guessing the measured median gives 15%), too strong in 21 of 26, with the right sign in 48 of 62 changes over 0.1 eV. Whether the flat cluster of six is the lower gave the observed wetting in 50 of 59 pairs, and wrongly said 'wets' in 9 and 'does not wet' in 0, while guessing that metals alone are wetted gets 50. No nitride, silica or passivated face was among these. A search of twice the effort from another seed, on 25 random pairs of this sort, ended over 0.1 eV lower for 8 of 129 structures and as much higher for 1 (by at most 1.2 eV, or 11% of that one's binding against free atoms). It found 6 forms that the first hadn't, and missed 3. With a denser mesh (and a metal one layer thicker) or a wider sheet, the binding per atom of 12 clusters of four against free atoms moved by at most 0.09 eV (2%). Heaped less flat moved by at most 0.11 eV (10% of its mean size), but for one case whose new search missed the lowest heap, by 2.0 eV.", "doubts": ["Bulk Pd is magnetic in r²SCAN+rVV10 and RPBE, which the real metal isn't.", "Some of these results are doubtful; see the notes after them."], "energies_eV": {"heaped less flat, for the whole cluster (positive if flat is lower)": {"PBEsol": 2.56, "r²SCAN+rVV10": 2.69, "RPBE": 2.49}, "binding per atom, against lone adatoms": {"PBEsol": -0.02, "r²SCAN+rVV10": 0.01, "RPBE": -0.09}, "binding of the last atom, against a lone adatom": {"PBEsol": 0.41}, "energy per atom over the bulk metal": {"PBEsol": -0.38, "r²SCAN+rVV10": -0.38, "RPBE": -0.52}, "binding per atom, against free atoms": {"PBEsol": 4.82, "r²SCAN+rVV10": 4.82, "RPBE": 3.61}, "binding against two clusters, of 3 and 2 atoms": {"PBEsol": 2.08, "r²SCAN+rVV10": 2.01, "RPBE": 1.77}}, "agreement_on_the_sign": {"heaped less flat, for the whole cluster (positive if flat is lower)": "all 3 methods agree", "binding per atom, against lone adatoms": "too close to tell, as a value is within 0.04 eV of zero"}, "structures_in_PBEsol": {"surface_cell_ang": [[12.1, 0.0], [0.0, 12.1]], "flat": {"shape": "planar", "raised_atoms": 0, "distances_between_neighbours_ang": [2.82, 2.82, 2.82, 2.82], "each_atom's_nearest_in_the_slab_ang": ["W 2.65, W 2.69, W 2.76, W 2.88", "N 2.15", "W 2.65, W 2.69, W 2.76, W 2.88", "W 2.65, W 2.69, W 2.76, W 2.89", "W 2.65, W 2.69, W 2.76, W 2.88"], "heights_over_the_clean_slab's_highest_atom_but_H_ang": [1.49, 1.75, 1.49, 1.49, 1.49], "largest_move_of_a_slab_atom_but_H_ang": 0.4, "bader_charge_e": -2.11, "atoms'_Hirshfeld_moments_muB": [0.0, 0.0, 0.0, 0.0, 0.0], "moment_of_the_cell_muB": 0.0, "work_function_eV": 4.36, "binding_within_the_cluster_lifted_off_and_frozen_eV": 5.52, "binding_of_that_frozen_cluster_to_the_slab_eV": 18.59, "distance_to_its_periodic_image_ang": 6.5, "atoms_from_its_middle_ang": ["Pd 0.04 -2.81 -0.05", "Pd 0.00 0.00 0.21", "Pd 2.81 -0.04 -0.05", "Pd -2.81 0.04 -0.05", "Pd -0.04 2.81 -0.05"], "nearest_slab_atoms_ang": ["N 0.00 0.00 -1.94", "W 1.63 1.63 -1.75", "W -1.63 -1.63 -1.75", "W 1.50 -1.51 -1.89", "W -1.51 1.50 -1.89", "W -1.46 4.42 -1.79", "W 4.42 -1.46 -1.79", "W -4.42 1.46 -1.79", "W 1.46 -4.42 -1.79", "W 1.44 4.49 -1.87", "W -1.44 -4.50 -1.87", "W 4.50 1.44 -1.87", "W -4.49 -1.44 -1.87", "N -3.08 3.08 -1.55", "N 3.08 -3.08 -1.55"]}, "heaped": {"shape": "three-dimensional", "raised_atoms": 1, "distances_between_neighbours_ang": [2.54, 2.54, 2.8, 2.8, 2.8, 2.8, 2.81, 2.81], "each_atom's_nearest_in_the_slab_ang": ["N 2.06", "W 2.70, W 2.71, W 2.74, W 2.83", "N 2.06", "W 2.71, W 2.71, W 2.73, W 2.85", "W 3.67"], "heights_over_the_clean_slab's_highest_atom_but_H_ang": [1.72, 1.53, 1.72, 1.53, 3.41], "largest_move_of_a_slab_atom_but_H_ang": 0.33, "bader_charge_e": -1.3, "atoms'_Hirshfeld_moments_muB": [0.0, 0.0, 0.0, 0.0, 0.0], "moment_of_the_cell_muB": 0.0, "work_function_eV": 4.29, "binding_within_the_cluster_lifted_off_and_frozen_eV": 9.5, "binding_of_that_frozen_cluster_to_the_slab_eV": 12.05, "distance_to_its_periodic_image_ang": 9.3, "atoms_from_its_middle_ang": ["Pd -1.33 1.34 -0.26", "Pd 1.46 1.46 -0.45", "Pd 1.34 -1.33 -0.26", "Pd -1.47 -1.46 -0.45", "Pd 0.00 0.00 1.43"], "nearest_slab_atoms_ang": ["N -1.59 1.57 -2.29", "N 1.56 -1.58 -2.30", "W 3.03 0.11 -2.19", "W -0.13 -3.05 -2.19", "W 0.11 3.03 -2.19", "W -3.05 -0.13 -2.19", "W -0.01 -0.01 -2.24", "W 2.98 2.98 -2.30", "W -3.00 -3.00 -2.29", "W 3.01 -3.03 -2.35", "W -3.04 3.02 -2.35"]}}, "lone_adatom": {"binding_against_the_free_atom_eV": {"PBEsol": 4.84, "r²SCAN+rVV10": 4.81, "RPBE": 3.7}, "in_PBEsol": {"each_atom's_nearest_in_the_slab_ang": ["W 2.70, W 2.70, W 2.77, W 2.78"], "heights_over_the_clean_slab's_highest_atom_but_H_ang": [1.48], "largest_move_of_a_slab_atom_but_H_ang": 0.06, "bader_charge_e": -0.54, "atoms'_Hirshfeld_moments_muB": [0.0], "moment_of_the_cell_muB": 0.0, "work_function_eV": 4.06}}, "free_atom's_unpaired_electrons": {"PBEsol": 0.0, "r²SCAN+rVV10": 0.0, "RPBE": 0.0}, "bulk_metal_cohesive_energy_eV": {"PBEsol": 4.44, "r²SCAN+rVV10": 4.44, "RPBE": 3.09}, "clean_slab_in_PBEsol": {"work_function_eV": 4.0}, "other_runs": "Those of the lone adatom, the clean slab and the other references are in this pair's record of two atoms, and each smaller cluster's in its own.", "notes_on_the_results": {"doubts": ["With 2 and 3 Pd a reacted structure lies lower in PBEsol, so the intact ones that the energies use are only metastable.", "The clean slab is magnetic in r²SCAN+rVV10, which may be an artefact, and the energies there include whatever of that magnetism the metal quenches."]}, "run_times": ["relaxations with a learned potential, and not DFT, 5 runs (101 atoms): 1 to 25 s each on one shared H100.", "search for a cluster's structures on the learned potential PET-MAD-S v1.6.0 (101 atoms): 1,040 s on 8 vCPUs (AMD EPYC).", "search for a cluster's structures on the learned potential PET-OMat-S v1.0.0 (101 atoms): 601 s on 8 vCPUs (AMD EPYC).", "PBEsol points of a first look at a cluster, in the DFT code, 8 runs (101 atoms): 106 to 261 s each on 8 vCPUs (AMD EPYC, AMD EPYC 9755, Intel Xeon).", "PBEsol points of a first look at a cluster (first steps chosen on PET-MAD-S v1.6.0, corrected to them), in the DFT code, 5 runs (101 atoms): 115 to 382 s each on 8 vCPUs (AMD EPYC 9755, Intel Xeon).", "PBEsol points of a first look at a cluster (first steps chosen on PET-OMat-S v1.0.0, corrected to them), in the DFT code, 9 runs (101 atoms): 138 to 415 s each on 8 vCPUs (AMD EPYC, AMD EPYC 9755, Intel Xeon).", "PBEsol points that relax a cluster (first steps chosen on PET-OMat-S v1.0.0, corrected to them), in the DFT code, 4 runs (101 atoms): 169 to 1,033 s each on 8 vCPUs (AMD EPYC, AMD EPYC 9755, Intel Xeon).", "PBEsol points that relax a cluster, with the search for lower states (first steps chosen on PET-OMat-S v1.0.0, corrected to them), in the DFT code, 2 runs (101 atoms): 450 to 642 s each on 32 vCPUs (AMD EPYC 9755, Intel Xeon).", "r²SCAN+rVV10 points that relax a cluster, with the search for lower states (first steps chosen on PET-OMat-S v1.0.0, corrected to them), in the DFT code, 2 runs (101 atoms): 1,355 to 6,372 s each on 32 vCPUs (AMD EPYC, Intel Xeon).", "RPBE points that relax a cluster, with the search for lower states (first steps chosen on PET-OMat-S v1.0.0, corrected to them), in the DFT code, 2 runs (101 atoms): 781 to 788 s each on 32 vCPUs (AMD EPYC, AMD EPYC 9755).", "PBEsol single points of a cluster lifted off its slab, with the search for lower states, in the DFT code, 2 runs (5 atoms): 54 to 64 s each on 8 vCPUs (AMD EPYC 9755, Intel Xeon)."]}